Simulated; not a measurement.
{"material": "R-3m Sr₃P₂O₈(0001) on C2/c Y₂MoO₆(110)", "family": "junctions of semiconductors and insulators", "design": {"substrate": "Y2MoO6", "film": "Sr3P2O8", "fit": 1}, "method": "One abrupt interface between two stoichiometric slabs in vacuum, at 0 K, with the film strained to the substrate. Indices are on the axes of each space group's standard setting. Each crystal was relaxed beforehand in r²SCAN+rVV10 in VASP. The learned potential PET-MAD ranked its faces and endings, and with D3 chose the arrangement, and but for magnetic metals and some other magnets set the film's thinning and inner displacements and each slab's far face, which DFT holds as they are. r²SCAN+rVV10 in our DFT code (PAW, 480 eV, dipole correction) relaxed up to 6 Å on each side of the interface, and the same atoms of each slab alone, for up to three pairs of endings. The values are those of the pair with the highest work of separation less the cost of its two cuts, which is the potential's less what the bare slabs gain in DFT. Band edges are those of the unstrained bulk crystals in HSE06, plus any spin–orbit shift from r²SCAN in VASP, lined up by the atoms' potentials in each slab's middle, and followed to the interface along any field there.", "check_against_measurements": {"summary": "The valence offsets were compared with published measurements on 103 pairs, whatever face was measured, and the conduction offsets on 40, many of them derived from measured gaps. They were 0.91 and 0.93 eV off (root mean square). Half of the valence offsets were within 0.38 eV, but 19 missed by over 1 eV, and the worst by 3.9 eV. Sorted afterwards, those with a face that is said to be made neutral by a partly filled plane, or with a warning of a field, did no better than predicting no change, and those with a gap of over 6 eV were about 1.2 eV off. The work and the dipole are unchecked. About a fifth of the library was added after this comparison: most of its magnets, ordered alloys and semimetals, every crystal of over 24 atoms, and those with Pr, Nd or a noble gas.", "properties": {"valence offset": {"bar": "missed, with a mean error in a change of 0.92 eV, against a bar of 0.35 and 1.76 for predicting no change", "least_change_taken_as_resolved": "0.95 eV"}, "conduction offset": {"bar": "missed, with a mean error in a change of 0.70 eV, against a bar of 0.35 and 1.42 for predicting no change", "least_change_taken_as_resolved": "0.95 eV"}}}, "known_limit": "Our DFT code often warns that a k-mesh, which is shifted off Γ, lacks the crystal's symmetry. For 107 bulk crystals with that warning, the HSE06 gaps were within 0.1 eV of VASP's. Its effect on the slabs is untested.", "warnings": ["Only those faces of Y₂MoO₆ that have small cells were tried, so it may have one of lower energy.", "Nothing tests how far the two crystals would react in time, or whether this interface could be grown. Other faces, endings or oxygen contents can give very different values."], "caution": "Some of these results are doubtful; see the notes after them.", "substrate": {"formula": "Y2MoO6", "space_group": "C2/c", "lattice_lengths_A": [16.307, 10.98, 5.335], "face": "(110)", "cells_in_the_ending": 1, "outer_planes_before_relaxing": "O, MoO at 1.2 Å, O at 1.5 Å, YO at 2.1 Å (the cut goes through a plane of YO₂, and leaves it partly filled, with O)", "on_the_relaxed_bare_face": "each element's outermost atom lies at a depth of 0.0 Å for O, 1.4 Å for Mo and 2.4 Å for Y", "hse06_gap_eV": 3.33, "r2scan_rvv10_gap_without_spin_orbit_coupling_eV": 2.3, "spin_orbit_coupling_included": true, "bare_ionisation_energy_eV": 7.86, "bare_electron_affinity_eV": 4.53}, "film": {"formula": "Sr3P2O8", "space_group": "R-3m", "lattice_lengths_A": [5.363, 5.363, 19.742], "face": "(0001)", "cells_in_the_ending": 1, "outer_planes_before_relaxing": "Sr, O₃ at 0.5 Å, P at 1.1 Å, SrO₂ at 2.5 Å", "on_the_relaxed_bare_face": "each element's outermost atom lies at a depth of 0.0 Å for Sr, 0.3 Å for O and 0.9 Å for P", "note": "The lattice lengths are the unstrained crystal's, and the bare levels the strained film's.", "hse06_gap_eV": 7.53, "r2scan_rvv10_gap_without_spin_orbit_coupling_eV": 6.48, "spin_orbit_coupling_included": true, "bare_ionisation_energy_eV": 5.44, "bare_electron_affinity_eV": -2.09}, "fit": "4 cells of Sr₃P₂O₈(0001) on 2 of Y₂MoO₆(110), with [1-210] along [001], in 101.3 Å² and 372 atoms; the film is strained by +2.3% and −0.7% in the plane and −0.2% along its normal", "values": {"valence_offset_eV": -0.46, "conduction_offset_eV": 3.75, "work_of_separation_J_per_m2": 0.62, "shortest_distance_across_A": 2.22, "interface_dipole_eV": -2.88, "alignment": "straddling (type I), with the lower conduction edge in Y₂MoO₆ and the higher valence edge in Y₂MoO₆"}, "standard_errors": {}, "definitions": {"valence_offset_eV": "The film's valence edge less the substrate's.", "conduction_offset_eV": "The film's conduction edge less the substrate's.", "work_of_separation_J_per_m2": "The energy to part the interface into two relaxed slabs, with the film still strained.", "shortest_distance_across_A": "The shortest distance between an atom of the substrate and one of the film.", "interface_dipole_eV": "How far joining raises the film's levels against the substrate's, from where a common vacuum level puts them."}, "search": ["the learned potential PET-MAD, with D3's dispersion, relaxed 32 placings of 2 pairs of endings, and has a work of separation of 0.66 J/m² for this one", "Y₂MoO₆ ends, before relaxing and in one cell of its face, in O, MoO at 1.2 Å, O at 1.5 Å, YO at 2.1 Å (the cut goes through a plane of YO₂, and leaves it partly filled, with O)", "Sr₃P₂O₈ ends, before relaxing and in one cell of its face, in Sr, O₃ at 0.5 Å, P at 1.1 Å, SrO₂ at 2.5 Å"], "other_endings": ["in the same DFT with Y₂MoO₆ ending in O, O₂ at 1.3 Å, Mo at 1.5 Å, YO₂ at 2.7 Å (the cut goes through a plane of YO₂, and leaves it partly filled, with O), which ranks 0.44 J/m² behind: valence offset +1.96 eV, conduction offset +6.16 eV, dipole −1.34 eV and work of separation 0.18 J/m², with a bare ionisation energy of 8.75 eV for Y₂MoO₆ and Sr–O nearest across (its joined cell's furthest atom, of O, moved 0.72 Å)"], "bonding": "shortest distance across 2.22 Å (O–Mo, the film's atom first); contacts within 1.17 times their covalent radii and 0.7 Å of both atoms' shortest: O–Mo 2.0 per nm² at 2.22–2.26 Å, O–Y 2.0 per nm² at 2.39–2.54 Å, Sr–O 6.9 per nm² at 2.43–2.99 Å", "structure": {"cell_A": [[5.335, 0.0, 0.0], [0.23, 18.985, 0.0], [0.0, 0.0, 60.48]], "symbols": "O Mo O O O Y O O Y O Mo O O O Y O O Y Y O O Y O O O Mo O Y O O Y O O O O Mo Mo O O O O Y O O Y O Mo O O O Y O O Y Y O O Y O O O Mo O Y O O Y O O O O Mo Mo O O O O Y O O Y O Mo O O O Y O O Y Y O O Y O O O Mo O Y O O Y O O O Mo O O Mo O O O Y O O Y O Mo O O O Y O O Y Y O O Y O O O Mo O Y O O Y O O O O Mo Mo O O O O Y O O Y O Mo O O O Y O O Y Y O O Y O O O Mo O Y O O Y O O O O Mo Mo O O O O Y O O Y O Mo O O O Y O O Y Y O O Y O O O Mo O Y O O Y O O O Mo O Sr O O O P O Sr O P O O O Sr Sr O O O P O Sr O P O O O Sr Sr O O O P O Sr O P O O O Sr Sr O O O P O Sr O P O O O Sr Sr O O O P O Sr O P O O O Sr Sr O O O P O Sr O P O O O Sr Sr O O O P O Sr O P O O O Sr Sr O O O P O Sr O P O O O Sr Sr O O O P O Sr O P O O O Sr Sr O O O P O Sr O P O O O Sr Sr O O O P O Sr O P O O O Sr Sr O O O P O Sr O P O O O Sr", "substrate_atoms": 216, "positions_from_the_learned_potential_A": [[4.6, 0.04, 6.51], [3.66, 0.22, 7.89], [5.09, 8.56, 7.78], [3.15, 1.96, 8.03], [0.48, 2.31, 8.63], [3.98, 3.81, 8.96], [2.12, 9.16, 9.32], [3.08, 5.72, 9.22], [3.91, 7.72, 9.55], [2.09, 0.47, 10.18], [1.22, 2.05, 10.18], [2.58, 3.23, 10.56], [0.05, 3.98, 10.58], [0.14, 7.28, 11.0], [1.61, 5.59, 11.12], [2.79, 7.54, 11.49], [5.34, 1.56, 11.43], [1.33, 9.14, 11.59], [4.4, 3.43, 12.58], [2.88, 1.56, 12.68], [2.95, 5.01, 12.76], [4.23, 6.96, 13.06], [0.29, 5.25, 13.07], [0.3, 8.71, 13.55], [3.05, 9.39, 13.65], [1.67, 1.02, 13.92], [0.85, 2.62, 14.0], [1.73, 4.89, 14.64], [2.83, 6.86, 14.86], [3.52, 3.26, 14.91], [1.56, 8.6, 15.36], [5.41, 6.72, 15.54], [2.31, 0.78, 15.57], [4.98, 1.17, 16.13], [0.23, 4.16, 16.35], [4.33, 2.81, 16.45], [4.01, 6.61, 16.68], [2.78, 5.26, 16.79], [3.37, 8.25, 17.01], [0.7, 8.65, 17.56], [2.94, 2.7, 17.6], [1.45, 0.82, 17.78], [4.83, 6.16, 18.22], [0.18, 2.56, 18.28], [1.28, 4.54, 18.5], [2.16, 6.81, 19.13], [1.34, 8.41, 19.22], [5.3, 0.03, 19.49], [2.72, 0.72, 19.59], [2.73, 4.18, 20.06], [4.12, 2.46, 20.08], [0.07, 4.42, 20.39], [0.12, 7.86, 20.45], [3.95, 6.01, 20.58], [1.61, 0.27, 21.52], [2.89, 7.91, 21.64], [0.16, 1.87, 21.7], [1.45, 3.83, 22.01], [2.83, 2.1, 22.03], [2.85, 5.56, 22.51], [0.27, 6.25, 22.61], [1.67, 7.37, 22.88], [0.85, 8.97, 22.96], [4.28, 1.75, 23.6], [0.05, 3.72, 23.82], [0.74, 0.12, 23.87], [4.12, 5.46, 24.32], [2.63, 3.58, 24.5], [2.31, 7.13, 24.53], [4.98, 7.52, 25.09], [2.78, 1.02, 25.31], [4.33, 9.16, 25.41], [1.23, 3.47, 25.64], [5.34, 2.12, 25.74], [0.59, 5.11, 25.96], [3.26, 5.51, 26.52], [2.94, 9.05, 26.55], [1.45, 7.18, 26.74], [2.04, 3.02, 27.18], [0.18, 8.91, 27.24], [3.83, 1.39, 27.45], [4.71, 3.66, 28.09], [3.9, 5.27, 28.17], [5.3, 6.38, 28.45], [2.72, 7.07, 28.54], [5.24, 1.07, 29.08], [4.08, 8.84, 29.02], [2.6, 1.3, 29.37], [2.65, 4.71, 29.39], [1.13, 2.85, 29.6], [1.58, 6.62, 30.37], [5.39, 4.65, 30.6], [0.14, 8.27, 30.6], [3.9, 0.7, 31.03], [2.78, 8.47, 31.03], [0.08, 2.32, 31.7], [2.81, 3.11, 31.68], [4.23, 4.22, 31.94], [3.4, 5.8, 31.94], [4.33, 7.99, 32.48], [2.33, 0.56, 32.87], [0.74, 6.37, 32.42], [1.46, 2.45, 33.4], [4.79, 3.98, 33.61], [1.98, 4.69, 34.21], [2.52, 7.73, 33.98], [1.38, 6.41, 34.1], [5.15, 7.16, 34.55], [2.05, 9.53, 6.51], [1.1, 9.72, 7.89], [2.54, 18.06, 7.78], [0.6, 11.45, 8.03], [3.26, 11.8, 8.63], [1.43, 13.3, 8.96], [4.9, 18.65, 9.32], [0.53, 15.21, 9.22], [1.35, 17.22, 9.55], [4.87, 9.97, 10.18], [4.0, 11.54, 10.18], [5.36, 12.72, 10.56], [2.83, 13.47, 10.58], [2.92, 16.77, 11.0], [4.39, 15.08, 11.12], [0.24, 17.04, 11.49], [2.79, 11.05, 11.43], [4.11, 18.63, 11.59], [1.85, 12.92, 12.58], [0.33, 11.05, 12.68], [0.4, 14.5, 12.76], [1.68, 16.46, 13.06], [3.08, 14.74, 13.07], [3.08, 18.2, 13.55], [0.5, 18.89, 13.65], [4.45, 10.51, 13.92], [3.63, 12.11, 14.0], [4.51, 14.38, 14.64], [0.28, 16.35, 14.86], [0.97, 12.76, 14.91], [4.35, 18.09, 15.36], [2.86, 16.22, 15.54], [5.09, 10.27, 15.57], [2.42, 10.67, 16.13], [3.01, 13.65, 16.35], [1.78, 12.31, 16.45], [1.46, 16.1, 16.68], [0.23, 14.76, 16.79], [0.82, 17.74, 17.01], [3.48, 18.14, 17.56], [0.38, 12.19, 17.6], [4.23, 10.32, 17.78], [2.27, 15.65, 18.22], [2.96, 12.06, 18.28], [4.06, 14.03, 18.5], [4.94, 16.3, 19.13], [4.13, 17.9, 19.22], [2.74, 9.52, 19.49], [0.16, 10.21, 19.59], [0.18, 13.68, 20.06], [1.56, 11.95, 20.08], [2.85, 13.91, 20.39], [2.9, 17.36, 20.45], [1.4, 15.5, 20.58], [4.4, 9.77, 21.52], [0.34, 17.4, 21.64], [2.95, 11.36, 21.7], [4.23, 13.32, 22.01], [0.28, 11.59, 22.03], [0.3, 15.06, 22.51], [3.05, 15.74, 22.61], [4.45, 16.86, 22.88], [3.63, 18.46, 22.96], [1.73, 11.24, 23.6], [2.83, 13.21, 23.82], [3.52, 9.62, 23.87], [1.56, 14.95, 24.32], [5.41, 13.08, 24.5], [5.09, 16.62, 24.53], [2.42, 17.02, 25.09], [0.23, 10.51, 25.31], [1.78, 18.66, 25.41], [4.01, 12.96, 25.64], [2.78, 11.61, 25.74], [3.37, 14.6, 25.96], [0.7, 15.0, 26.52], [0.38, 18.54, 26.55], [4.23, 16.67, 26.74], [4.83, 12.51, 27.18], [2.96, 18.41, 27.24], [1.28, 10.89, 27.45], [2.16, 13.16, 28.09], [1.34, 14.76, 28.17], [2.74, 15.88, 28.45], [5.5, 16.56, 28.54], [2.69, 10.56, 29.08], [1.52, 18.35, 29.01], [5.39, 10.78, 29.37], [5.47, 14.2, 29.43], [3.93, 12.33, 29.59], [4.37, 16.13, 30.36], [2.9, 14.14, 30.67], [2.94, 17.76, 30.55], [1.37, 10.18, 31.03], [0.25, 17.96, 31.01], [2.92, 11.75, 31.68], [0.31, 12.55, 31.68], [1.71, 13.68, 31.96], [0.9, 15.26, 32.02], [1.81, 17.53, 32.46], [5.21, 9.99, 33.06], [3.63, 16.02, 32.44], [4.27, 11.9, 33.4], [2.26, 13.38, 33.61], [4.64, 14.27, 34.3], [5.42, 17.37, 34.01], [4.23, 16.01, 34.13], [2.64, 16.5, 34.66], [0.49, 12.3, 53.97], [4.39, 9.98, 53.64], [1.88, 10.0, 53.61], [3.16, 12.17, 53.56], [3.15, 10.7, 53.07], [0.49, 12.31, 51.68], [0.45, 9.15, 51.67], [3.17, 10.65, 51.53], [0.49, 12.3, 50.14], [1.85, 8.29, 49.63], [4.37, 8.27, 49.64], [0.49, 10.83, 49.65], [3.15, 10.71, 49.12], [0.47, 9.11, 47.57], [1.75, 11.53, 47.04], [4.57, 11.55, 47.03], [3.13, 9.0, 47.01], [3.12, 7.53, 46.5], [0.45, 9.14, 45.14], [3.15, 10.7, 45.06], [3.13, 7.51, 44.98], [0.46, 9.12, 43.61], [4.55, 9.86, 43.07], [1.72, 9.85, 43.09], [0.45, 7.65, 43.11], [3.11, 7.54, 42.55], [3.15, 10.7, 41.0], [1.74, 8.41, 40.54], [4.54, 8.4, 40.37], [0.48, 10.58, 40.48], [0.51, 9.12, 39.94], [3.51, 10.92, 38.22], [0.39, 12.16, 38.49], [0.66, 9.16, 38.41], [3.08, 10.72, 36.75], [1.7, 11.34, 36.48], [4.07, 11.44, 35.76], [3.1, 9.22, 36.42], [0.4, 9.14, 35.91], [3.1, 7.55, 53.97], [1.66, 5.23, 53.64], [4.49, 5.26, 53.61], [0.43, 7.42, 53.56], [0.42, 5.95, 53.07], [3.1, 7.57, 51.68], [3.06, 4.4, 51.67], [0.45, 5.9, 51.53], [3.1, 7.55, 50.14], [4.46, 3.54, 49.63], [1.65, 3.53, 49.64], [3.1, 6.08, 49.65], [0.42, 5.96, 49.12], [3.08, 4.37, 47.57], [4.36, 6.79, 47.04], [1.85, 6.81, 47.03], [0.4, 4.25, 47.01], [0.39, 2.78, 46.5], [3.06, 4.4, 45.14], [0.42, 5.95, 45.06], [0.4, 2.76, 44.98], [3.07, 4.38, 43.61], [1.82, 5.12, 43.07], [4.33, 5.11, 43.09], [3.06, 2.91, 43.11], [0.38, 2.8, 42.55], [0.43, 5.95, 41.0], [4.41, 3.56, 40.52], [1.88, 3.62, 40.49], [3.22, 5.79, 40.45], [3.17, 4.32, 39.96], [0.98, 6.1, 38.68], [2.99, 7.61, 38.43], [3.21, 4.22, 38.45], [0.57, 5.89, 37.23], [4.54, 6.52, 36.97], [1.65, 6.58, 36.31], [0.55, 4.42, 36.81], [3.47, 4.32, 36.1], [0.38, 2.81, 53.97], [4.27, 0.49, 53.64], [1.77, 0.51, 53.61], [3.04, 2.67, 53.56], [3.03, 1.21, 53.07], [0.37, 2.82, 51.68], [0.57, 18.64, 51.67], [3.06, 1.16, 51.53], [0.38, 2.81, 50.14], [1.96, 17.78, 49.63], [4.49, 17.77, 49.64], [0.37, 1.34, 49.65], [3.03, 1.21, 49.12], [0.58, 18.61, 47.57], [1.63, 2.04, 47.04], [4.46, 2.06, 47.03], [3.24, 18.49, 47.01], [3.23, 17.02, 46.5], [0.57, 18.63, 45.14], [3.03, 1.21, 45.06], [3.24, 17.0, 44.98], [0.57, 18.62, 43.61], [4.43, 0.37, 43.07], [1.61, 0.36, 43.09], [0.57, 17.15, 43.11], [3.22, 17.03, 42.55], [3.04, 1.2, 41.0], [1.81, 17.85, 40.45], [4.62, 17.93, 40.56], [0.39, 1.08, 40.5], [0.55, 18.6, 39.99], [2.76, 1.32, 38.3], [0.56, 2.62, 38.44], [0.45, 18.62, 38.47], [3.1, 1.18, 36.79], [2.01, 1.89, 35.91], [4.46, 1.82, 36.46], [3.34, 18.67, 36.44], [0.77, 18.43, 36.09], [3.22, 17.05, 53.97], [1.78, 14.72, 53.64], [4.61, 14.75, 53.61], [0.55, 16.91, 53.56], [0.54, 15.45, 53.07], [3.21, 17.06, 51.68], [3.18, 13.89, 51.67], [0.56, 15.4, 51.53], [3.22, 17.04, 50.14], [4.57, 13.03, 49.63], [1.76, 13.02, 49.64], [3.21, 15.58, 49.65], [0.54, 15.45, 49.12], [3.19, 13.86, 47.57], [4.47, 16.28, 47.04], [1.96, 16.3, 47.03], [0.52, 13.75, 47.01], [0.5, 12.28, 46.5], [3.18, 13.89, 45.14], [0.54, 15.45, 45.06], [0.52, 12.26, 44.98], [3.18, 13.87, 43.61], [1.94, 14.61, 43.07], [4.45, 14.6, 43.09], [3.18, 12.4, 43.11], [0.5, 12.29, 42.55], [0.54, 15.44, 41.0], [4.36, 13.1, 40.5], [1.85, 13.07, 40.53], [3.07, 15.29, 40.48], [3.1, 13.82, 39.98], [5.29, 15.58, 38.71], [3.32, 17.13, 38.48], [3.03, 13.77, 38.47], [0.35, 15.4, 37.25], [4.61, 16.11, 36.37], [1.69, 16.09, 37.0], [0.39, 13.93, 36.85], [2.8, 13.87, 36.13]], "relaxed_positions_A": [[4.6, 0.04, 6.51], [3.66, 0.22, 7.89], [5.09, 8.56, 7.78], [3.15, 1.96, 8.03], [0.48, 2.31, 8.63], [3.98, 3.81, 8.96], [2.12, 9.16, 9.32], [3.08, 5.72, 9.22], [3.91, 7.72, 9.55], [2.09, 0.47, 10.18], [1.22, 2.05, 10.18], [2.58, 3.23, 10.56], [0.05, 3.98, 10.58], [0.14, 7.28, 11.0], [1.61, 5.59, 11.12], [2.79, 7.54, 11.49], [5.34, 1.56, 11.43], [1.33, 9.14, 11.59], [4.4, 3.43, 12.58], [2.88, 1.56, 12.68], [2.95, 5.01, 12.76], [4.23, 6.96, 13.06], [0.29, 5.25, 13.07], [0.3, 8.71, 13.55], [3.05, 9.39, 13.65], [1.67, 1.02, 13.92], [0.85, 2.62, 14.0], [1.73, 4.89, 14.64], [2.83, 6.86, 14.86], [3.52, 3.26, 14.91], [1.56, 8.6, 15.36], [5.41, 6.72, 15.54], [2.31, 0.78, 15.57], [4.98, 1.17, 16.13], [0.23, 4.16, 16.35], [4.33, 2.81, 16.45], [4.01, 6.61, 16.68], [2.78, 5.26, 16.79], [3.37, 8.25, 17.01], [0.7, 8.65, 17.56], [2.94, 2.7, 17.6], [1.45, 0.82, 17.78], [4.83, 6.16, 18.22], [0.18, 2.56, 18.28], [1.28, 4.54, 18.5], [2.16, 6.81, 19.13], [1.34, 8.41, 19.22], [5.3, 0.03, 19.49], [2.72, 0.72, 19.59], [2.73, 4.18, 20.06], [4.12, 2.46, 20.08], [0.07, 4.42, 20.39], [0.12, 7.86, 20.45], [3.95, 6.01, 20.58], [1.61, 0.27, 21.52], [2.89, 7.91, 21.64], [0.16, 1.87, 21.7], [1.45, 3.83, 22.01], [2.83, 2.1, 22.03], [2.85, 5.56, 22.51], [0.27, 6.25, 22.61], [1.67, 7.37, 22.88], [0.85, 8.97, 22.96], [4.28, 1.75, 23.6], [0.05, 3.72, 23.82], [0.74, 0.12, 23.87], [4.12, 5.46, 24.32], [2.63, 3.58, 24.5], [2.31, 7.13, 24.53], [4.98, 7.52, 25.09], [2.78, 1.02, 25.31], [4.33, 9.16, 25.41], [1.23, 3.47, 25.64], [5.34, 2.12, 25.74], [0.59, 5.11, 25.96], [3.26, 5.51, 26.52], [2.94, 9.05, 26.55], [1.45, 7.18, 26.74], [2.04, 3.02, 27.18], [0.18, 8.91, 27.24], [3.83, 1.39, 27.45], [4.71, 3.66, 28.09], [3.9, 5.27, 28.17], [5.3, 6.38, 28.45], [2.72, 7.07, 28.54], [5.24, 1.08, 29.08], [4.08, 8.84, 29.04], [2.6, 1.3, 29.36], [2.64, 4.71, 29.37], [1.13, 2.85, 29.62], [1.59, 6.61, 30.39], [5.39, 4.65, 30.59], [0.16, 8.27, 30.6], [3.9, 0.7, 31.02], [2.79, 8.47, 31.03], [0.07, 2.33, 31.69], [2.81, 3.11, 31.67], [4.24, 4.22, 31.94], [3.4, 5.81, 31.91], [4.34, 7.99, 32.49], [2.33, 0.57, 32.84], [0.73, 6.34, 32.42], [1.47, 2.46, 33.42], [4.78, 3.97, 33.61], [1.99, 4.69, 34.19], [2.52, 7.73, 33.96], [1.38, 6.42, 34.1], [5.14, 7.16, 34.55], [2.05, 9.53, 6.51], [1.1, 9.72, 7.89], [2.54, 18.06, 7.78], [0.6, 11.45, 8.03], [3.26, 11.8, 8.63], [1.43, 13.3, 8.96], [4.9, 18.65, 9.32], [0.53, 15.21, 9.22], [1.35, 17.22, 9.55], [4.87, 9.97, 10.18], [4.0, 11.54, 10.18], [5.36, 12.72, 10.56], [2.83, 13.47, 10.58], [2.92, 16.77, 11.0], [4.39, 15.08, 11.12], [0.24, 17.04, 11.49], [2.79, 11.05, 11.43], [4.11, 18.63, 11.59], [1.85, 12.92, 12.58], [0.33, 11.05, 12.68], [0.4, 14.5, 12.76], [1.68, 16.46, 13.06], [3.08, 14.74, 13.07], [3.08, 18.2, 13.55], [0.5, 18.89, 13.65], [4.45, 10.51, 13.92], [3.63, 12.11, 14.0], [4.51, 14.38, 14.64], [0.28, 16.35, 14.86], [0.97, 12.76, 14.91], [4.35, 18.09, 15.36], [2.86, 16.22, 15.54], [5.09, 10.27, 15.57], [2.42, 10.67, 16.13], [3.01, 13.65, 16.35], [1.78, 12.31, 16.45], [1.46, 16.1, 16.68], [0.23, 14.76, 16.79], [0.82, 17.74, 17.01], [3.48, 18.14, 17.56], [0.38, 12.19, 17.6], [4.23, 10.32, 17.78], [2.27, 15.65, 18.22], [2.96, 12.06, 18.28], [4.06, 14.03, 18.5], [4.94, 16.3, 19.13], [4.13, 17.9, 19.22], [2.74, 9.52, 19.49], [0.16, 10.21, 19.59], [0.18, 13.68, 20.06], [1.56, 11.95, 20.08], [2.85, 13.91, 20.39], [2.9, 17.36, 20.45], [1.4, 15.5, 20.58], [4.4, 9.77, 21.52], [0.34, 17.4, 21.64], [2.95, 11.36, 21.7], [4.23, 13.32, 22.01], [0.28, 11.59, 22.03], [0.3, 15.06, 22.51], [3.05, 15.74, 22.61], [4.45, 16.86, 22.88], [3.63, 18.46, 22.96], [1.73, 11.24, 23.6], [2.83, 13.21, 23.82], [3.52, 9.62, 23.87], [1.56, 14.95, 24.32], [5.41, 13.08, 24.5], [5.09, 16.62, 24.53], [2.42, 17.02, 25.09], [0.23, 10.51, 25.31], [1.78, 18.66, 25.41], [4.01, 12.96, 25.64], [2.78, 11.61, 25.74], [3.37, 14.6, 25.96], [0.7, 15.0, 26.52], [0.38, 18.54, 26.55], [4.23, 16.67, 26.74], [4.83, 12.51, 27.18], [2.96, 18.41, 27.24], [1.28, 10.89, 27.45], [2.16, 13.16, 28.09], [1.34, 14.76, 28.17], [2.74, 15.88, 28.45], [5.5, 16.56, 28.54], [2.69, 10.56, 29.08], [1.52, 18.35, 29.03], [5.38, 10.78, 29.36], [5.46, 14.2, 29.41], [3.92, 12.33, 29.61], [4.38, 16.12, 30.38], [2.92, 14.14, 30.67], [2.95, 17.77, 30.55], [1.36, 10.17, 31.03], [0.26, 17.96, 31.01], [2.91, 11.76, 31.68], [0.31, 12.55, 31.66], [1.71, 13.67, 31.96], [0.91, 15.26, 32.01], [1.82, 17.53, 32.46], [5.21, 9.99, 33.03], [3.64, 16.04, 32.44], [4.28, 11.9, 33.4], [2.24, 13.37, 33.61], [4.64, 14.27, 34.28], [5.43, 17.38, 34.01], [4.24, 16.02, 34.13], [2.64, 16.48, 34.67], [0.49, 12.31, 53.98], [4.38, 9.99, 53.64], [1.87, 10.01, 53.61], [3.15, 12.17, 53.57], [3.14, 10.71, 53.08], [0.48, 12.32, 51.68], [0.45, 9.16, 51.68], [3.16, 10.66, 51.53], [0.49, 12.31, 50.15], [1.84, 8.29, 49.63], [4.37, 8.28, 49.64], [0.48, 10.84, 49.66], [3.14, 10.72, 49.12], [0.46, 9.12, 47.57], [1.74, 11.54, 47.05], [4.57, 11.56, 47.03], [3.12, 9.01, 47.01], [3.11, 7.54, 46.51], [0.44, 9.15, 45.15], [3.14, 10.71, 45.06], [3.12, 7.52, 44.98], [0.45, 9.13, 43.62], [4.54, 9.87, 43.08], [1.71, 9.86, 43.09], [0.45, 7.66, 43.11], [3.1, 7.55, 42.56], [3.15, 10.7, 41.01], [1.74, 8.42, 40.54], [4.55, 8.4, 40.37], [0.47, 10.58, 40.47], [0.51, 9.12, 39.93], [3.5, 10.93, 38.21], [0.39, 12.18, 38.5], [0.65, 9.15, 38.41], [3.07, 10.72, 36.75], [1.68, 11.33, 36.48], [4.05, 11.45, 35.74], [3.1, 9.23, 36.42], [0.39, 9.13, 35.94], [3.1, 7.56, 53.98], [1.66, 5.24, 53.64], [4.48, 5.27, 53.61], [0.43, 7.43, 53.57], [0.42, 5.96, 53.08], [3.09, 7.58, 51.68], [3.06, 4.41, 51.68], [0.44, 5.91, 51.53], [3.1, 7.56, 50.15], [4.45, 3.55, 49.63], [1.64, 3.54, 49.64], [3.09, 6.09, 49.66], [0.42, 5.97, 49.12], [3.07, 4.38, 47.57], [4.35, 6.8, 47.05], [1.84, 6.82, 47.03], [0.4, 4.26, 47.01], [0.38, 2.79, 46.51], [3.06, 4.41, 45.15], [0.42, 5.96, 45.06], [0.4, 2.77, 44.98], [3.06, 4.39, 43.62], [1.82, 5.12, 43.08], [4.32, 5.12, 43.09], [3.06, 2.92, 43.11], [0.38, 2.8, 42.56], [0.42, 5.96, 41.01], [4.4, 3.57, 40.52], [1.88, 3.63, 40.46], [3.22, 5.81, 40.45], [3.17, 4.33, 39.95], [0.99, 6.1, 38.67], [3.01, 7.61, 38.44], [3.26, 4.26, 38.44], [0.58, 5.88, 37.22], [4.56, 6.53, 36.95], [1.67, 6.57, 36.29], [0.56, 4.41, 36.8], [3.48, 4.33, 36.08], [0.37, 2.82, 53.98], [4.27, 0.49, 53.64], [1.76, 0.52, 53.61], [3.04, 2.68, 53.57], [3.03, 1.22, 53.08], [0.36, 2.83, 51.68], [0.56, 18.65, 51.68], [3.05, 1.17, 51.53], [0.37, 2.81, 50.15], [1.96, 17.79, 49.63], [4.48, 17.78, 49.64], [0.37, 1.35, 49.66], [3.03, 1.22, 49.12], [0.57, 18.61, 47.57], [1.63, 2.05, 47.05], [4.45, 2.07, 47.03], [3.23, 18.5, 47.01], [3.22, 17.03, 46.51], [0.56, 18.64, 45.15], [3.03, 1.22, 45.06], [3.24, 17.01, 44.98], [0.57, 18.63, 43.62], [4.43, 0.38, 43.08], [1.6, 0.37, 43.09], [0.56, 17.16, 43.11], [3.22, 17.04, 42.56], [3.03, 1.21, 41.01], [1.81, 17.87, 40.44], [4.61, 17.92, 40.56], [0.37, 1.09, 40.5], [0.54, 18.61, 39.99], [2.73, 1.37, 38.25], [0.5, 2.64, 38.46], [0.42, 18.63, 38.46], [3.1, 1.19, 36.75], [2.04, 1.9, 35.83], [4.47, 1.82, 36.44], [3.33, 18.68, 36.44], [0.76, 18.44, 36.09], [3.21, 17.05, 53.98], [1.77, 14.73, 53.64], [4.6, 14.76, 53.61], [0.54, 16.92, 53.57], [0.53, 15.45, 53.08], [3.2, 17.07, 51.68], [3.17, 13.9, 51.68], [0.55, 15.41, 51.53], [3.21, 17.05, 50.15], [4.57, 13.04, 49.63], [1.76, 13.03, 49.64], [3.21, 15.58, 49.66], [0.53, 15.46, 49.12], [3.18, 13.87, 47.57], [4.47, 16.29, 47.05], [1.96, 16.31, 47.03], [0.51, 13.76, 47.01], [0.5, 12.29, 46.51], [3.17, 13.9, 45.15], [0.53, 15.46, 45.06], [0.51, 12.27, 44.98], [3.18, 13.88, 43.62], [1.93, 14.62, 43.08], [4.44, 14.61, 43.09], [3.17, 12.41, 43.11], [0.49, 12.3, 42.56], [0.54, 15.45, 41.01], [4.36, 13.11, 40.49], [1.84, 13.08, 40.52], [3.06, 15.3, 40.47], [3.09, 13.84, 39.97], [5.29, 15.58, 38.71], [3.32, 17.13, 38.49], [3.02, 13.78, 38.46], [0.35, 15.4, 37.24], [4.6, 16.12, 36.36], [1.69, 16.1, 36.99], [0.4, 13.94, 36.83], [2.8, 13.88, 36.12]], "largest_force_eV_per_A": 0.023}, "notes_on_the_results": {"warnings": ["Y₂MoO₆'s bare levels, and so the dipole, are those of its partly filled plane, and may be far from a real surface's. So may the line-up, where the crystals hardly bond.", "The joined cell has rearranged, moving an atom of O in Y₂MoO₆ by 1.6 Å, and another search could end elsewhere."]}, "run_times": ["structure search with the learned potential PET-MAD and D3 (372 atoms): 1,643 s on 16 vCPUs (AMD EPYC).", "r²SCAN+rVV10 potentials and edges of a bulk crystal in our DFT code, 2 runs (13 to 36 atoms): 6 to 29 s each on 16 vCPUs (AMD EPYC, Intel Xeon).", "HSE06 band edges of a bulk crystal in our DFT code (36 atoms): 14 s on 60 vCPUs (AMD EPYC).", "HSE06 band edges of a bulk crystal in our DFT code (13 atoms): 11 s on 16 vCPUs (AMD EPYC).", "r²SCAN+rVV10 relaxation of a slab in our DFT code, 2 runs (372 atoms): 1,657 to 2,230 s each on 60 vCPUs (Intel Xeon).", "r²SCAN+rVV10 single point of a slab in our DFT code, 2 runs (372 atoms): 520 to 524 s each on 60 vCPUs (AMD EPYC, Intel Xeon).", "r²SCAN+rVV10 relaxation of a slab in our DFT code, 3 runs (156 to 216 atoms): 354 to 863 s each on 16 vCPUs (AMD EPYC).", "r²SCAN+rVV10 single point of a slab in our DFT code, 3 runs (156 to 216 atoms): 157 to 197 s each on 16 vCPUs (AMD EPYC)."]}